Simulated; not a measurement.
{"property": "migration barrier, by several methods", "host": "InGaAs2", "host_structure": "ordered zinc-blende", "defect": "interstitial F", "charge": -1, "unpaired_electrons": 0, "definition": "The highest point of the lowest path that was found on which the guest can travel without end in at least one direction, counted from the defect's lowest form (a form is a relaxed local minimum), at a fixed charge and spin. As for diffusion in equilibrium, the path needn't pass through that form, though a guest that starts there has to get out of it first. The guest may take a host atom's site while that atom stays beside it (within 3.3 Å for the lowest form, unless the path has a lower one, and about 4.7 Å on the way, or 0.3 Å more in the larger cell). It leaves out the energy to form the defect, and any trapping at others. That path is r²SCAN's, for travel within the (0 0 1) plane, to within about 0.05 eV. A rough first look in r²SCAN tried the charges +1 and −1. This one was taken as the lowest of those over part of the gap. It needn't be the stable one at a given Fermi level.", "in_every_method": "The structures are r²SCAN's, in fixed supercells on the host's r²SCAN lattice, and the other methods' values are at those. A method shares the doubts of those that it builds on. There is no zero-point, thermal or spin–orbit term, and the two functionals have no added dispersion term. The values are for supercells with no spin polarisation, and a state with opposite moments on two parts of the defect can be lower. A charged cell has a uniform background, and no correction, which would nearly cancel in a barrier.", "check_against_measurements": "The measured barriers were of guests and vacancies, mostly in silicon, all under 2.1 eV, and none of a halogen. RPA+ and CCSD(T) came no nearer than r²SCAN. The search can miss a lower form or path, which no later method would mend, and a measured barrier can include trapping or be along a harder direction.", "methods": [{"method": "r²SCAN", "program": "dft", "how": "Plane-wave PAW DFT, on the host's r²SCAN lattice, with the supercell fixed and all atoms free. Forms were relaxed from many starts and joined by climbing-image elastic bands, in r²SCAN at 420 eV, in 64 sites with 2×2×2 k-points. The search then went on from its low forms and hops in 144 sites with one mean-value k-point. In all it took 66 relaxations and 29 bands in r²SCAN. r²SCAN's barrier is from single points on the deciding structures, at 520 eV with 2×2×2 k-points. Those runs were made earlier, and aren't among the times below.", "known_error": "It missed 20 measured barriers in covalent semiconductors by 0.11 eV on average (at worst 0.75 too low).", "doubts": ["Some of these results are doubtful; see the notes after them."], "barrier_eV": 0.67, "notes_on_the_results": {"doubts": ["The lowest form's or the saddle's largest moves, in the smaller cell and then in HSE06, add up to over 0.8 Å, so HSE06's value is less sure. That was in the earlier runs, in which HSE06 also relaxed the structures."]}}, {"method": "HSE06", "program": "dft", "how": "r²SCAN's value, plus the change from r²SCAN to HSE06 in self-consistent single points, in 64 sites at 520 eV with 2×2×2 k-points.", "known_error": "It missed 20 measured barriers in covalent semiconductors by 0.14 eV on average (at worst 0.76 too low).", "barrier_eV": 0.66}, {"method": "RPA+ on r²SCAN's orbitals", "program": "dft", "how": "r²SCAN's value, plus the change from r²SCAN to exact exchange with random-phase correlation and a local short-range correction, evaluated once on r²SCAN's orbitals. That is for the whole cell of 64 sites at 500 eV, without the cores' correlation, at the one k-point (½, ½, 0).", "known_error": "It missed 19 measured barriers in covalent semiconductors by 0.11 eV on average (at worst 0.78 too low). Another k-point moved its change by up to 0.24 eV in a test with a small gap, and by 0.03 or less in four others.", "barrier_eV": 0.69, "each_run_with_its_scf": ["35.5 minutes on 32 vCPUs, with 27 GiB", "36.8 minutes on 32 vCPUs, with 27 GiB"]}, {"method": "RPA+ on HSE06's orbitals", "program": "dft", "how": "HSE06's value, plus the change from HSE06 to exact exchange with random-phase correlation and a local short-range correction, evaluated once on HSE06's orbitals. That is for the whole cell of 64 sites at 500 eV, without the cores' correlation, at the one k-point (½, ½, 0).", "known_error": "It missed 20 measured barriers in covalent semiconductors by 0.11 eV on average (at worst 0.77 too low). Other k-points moved its change by up to 0.05 eV in five hops in Si and Ge.", "doubts": ["Some of these results are doubtful; see the notes after them."], "barrier_eV": 0.69, "each_run_with_its_scf": ["69.8 minutes on 60 vCPUs, with 49 GiB", "65.4 minutes on 60 vCPUs, with 48 GiB"], "notes_on_the_results": {"doubts": ["The program warned of gap_may_close, as given below."]}}, {"method": "CCSD(T) embedded in RPA+", "program": "dft", "how": "The value in RPA+ on HSE06's orbitals, plus the change when coupled cluster with singles, doubles and perturbative triples replaces it for 84 electrons on and around 1 F, 2 Ga, 2 In and 2 As, in the same cell and at the same k-point. It keeps about 8 to 11 virtual natural orbitals for each occupied one, with an MP2 correction for more. The rest of the crystal stays in RPA+.", "known_error": "It missed 20 measured barriers in covalent semiconductors by 0.11 eV on average (at worst 0.73 too low). A larger region or more virtual orbitals moved it by up to 0.03 eV in five simple closed-shell hops.", "doubts": ["Some of these results are doubtful; see the notes after them."], "barrier_eV": 0.68, "each_run_with_its_scf_and_rpa": ["85.2 minutes on 60 vCPUs, with 56 GiB", "196.5 minutes on 60 vCPUs, with 57 GiB"], "notes_on_the_results": {"doubts": ["The region's orbitals weren't clearly set apart from the rest in both structures, so the two regions may not be alike.", "The program warned of gap_may_close, as given below."]}}], "warnings_in_those_runs": {"gap_may_close": "In an SCF for embedding: The band gap may be spurious or overestimated because this calculation uses exact exchange with too few k-points.", "correlation_precision": "With these settings, the correlated method runs partly below double precision."}, "structures": {"about": "r²SCAN's places in the smaller cell, in Å, of the atoms near the change, at the minimum and then at the saddle, where like atoms are paired by nearness. The saddle needn't lie beside the minimum, so the arrows needn't show a single hop, and an atom's periodic image may be nearer to the guest than the place that is shown. A star marks CCSD(T)'s region.", "unit_cell_ang": [[4.153, 0.0, 0.0], [0.0, 4.153, 0.0], [0.0, 0.0, 5.924]], "supercell_ang": [[0.0, 0.0, 11.847], [8.305, 8.305, 5.924], [-8.305, 8.305, -5.924]], "atoms": ["F* 0.00 0.00 0.00 → -1.72 -0.21 1.41", "Ga* -1.69 0.00 -1.37 → -1.94 -0.05 -1.53", "In* 0.13 -1.98 1.34 → -0.02 -1.91 1.41", "In* 0.13 1.98 1.34 → 0.10 1.99 1.44", "Ga* 2.18 0.00 -1.53 → 2.22 -0.01 -1.56", "As* 0.15 0.00 3.08 → 0.30 0.02 3.15", "As* -1.99 -2.18 -0.19 → -1.95 -2.23 -0.34", "As -4.00 0.00 3.01 → -4.02 0.00 3.05", "As -1.98 2.17 -0.19 → -1.93 2.09 -0.23", "In -4.04 -2.09 1.41 → -3.92 -2.02 1.38", "Ga -1.92 0.00 4.40 → -1.88 0.01 4.34", "As 0.18 0.00 -2.99 → 0.14 -0.01 -2.92", "As 2.24 2.10 -0.20 → 2.18 2.06 -0.20", "As 2.24 -2.11 -0.20 → 2.15 -2.06 -0.17", "In -4.03 2.08 1.41 → -3.97 2.04 1.41"]}, "run_times": ["r²SCAN single point, in the DFT code, 2 runs (65 atoms): 28 to 31 s each on 16 vCPUs (AMD EPYC).", "HSE06 single point, in the DFT code, 2 runs (65 atoms): 201 to 210 s each on 16 vCPUs (AMD EPYC).", "RPA+ single point on r²SCAN's orbitals, in the DFT code, 2 runs (65 atoms): 2,134 to 2,210 s each on 32 vCPUs (AMD EPYC).", "RPA+ single point on HSE06's orbitals, in the DFT code, with no result, 2 runs (65 atoms): 995 to 1,059 s each on 32 vCPUs (AMD EPYC).", "RPA+ single point on HSE06's orbitals, in the DFT code, 2 runs (65 atoms): 3,928 to 4,191 s each on 60 vCPUs (Intel Xeon).", "CCSD(T) within RPA+ single point on HSE06's orbitals, in the DFT code, 2 runs (65 atoms): 5,114 to 11,790 s each on 60 vCPUs (AMD EPYC, Intel Xeon)."]}